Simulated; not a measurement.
{"series": "Clusters of 6 Ti atoms", "what_changes": "the substrate", "about": "These values are gathered from the members' own records, and the series may have further members that aren't given here. A pair of members is compared in the methods that have both. The methods disagree on it if two put it in opposite orders, each by more than any stated margin, and it's otherwise too close to tell if one is within that margin. Signs are counted likewise. A percentage is null where the mean size is within the margin. Agreement between methods doesn't show that they're right.", "quantities": [{"quantity": "heaped less flat, for the whole cluster (positive if flat is lower), in eV", "methods_and_checks": ["Slab DFT in our DFT code, on the lowest flat and heaped clusters that a search with learned potentials and DFT found. Each semilocal method relaxed those, and any hybrid's or VASP's values are single points. A positive binding is a gain. One that breaks or much stretches a bond of the slab counts as reacted, and is used only where no other was found, or where most clusters react. A cluster is heaped if an atom sits on top of others, or stands over 1.2 Å above one and clearly further from the slab, so an upright one counts. Any other is called flat, and can be tilted, puckered or even three-dimensional. Either may be a saddle. This method missed our own marks against measurements. In r²SCAN+rVV10, dimers' binding on metals had a median error of 47% (0.09 eV; always guessing the measured median gives 34%), too strong in 6 of 14, with the right sign in 10 of 11 changes over 0.1 eV. Lone atoms' binding, nearly all on metals, had a median error of 26% (0.53 eV; always guessing the measured median gives 15%), too strong in 21 of 26, with the right sign in 48 of 62 changes over 0.1 eV. Whether the flat cluster of six is the lower gave the observed wetting in 50 of 59 pairs, and wrongly said 'wets' in 9 and 'does not wet' in 0, while guessing that metals alone are wetted gets 50. No nitride, silica or passivated face was among these. The search can miss a form's lowest cluster, and the slab, its mesh or a sheet's cell can be too small. A search of twice the effort from another seed, on 25 random pairs whose surface mostly stays intact, ended over 0.1 eV lower for 8 of 129 structures and as much higher for 1 (by at most 1.2 eV, or 11% of that one's binding against free atoms). It found 6 forms that the first hadn't, and missed 3. With a denser mesh (and a metal one layer thicker) or a wider sheet, the binding per atom of 12 clusters of four against free atoms moved by at most 0.09 eV (2%). Heaped less flat moved by at most 0.11 eV (10% of its mean size), but for one case whose new search missed the lowest heap, by 2.0 eV."], "members": [{"member": "Ag(111)", "note": "A reacted structure lies 1.1 eV lower in r²SCAN+rVV10. Its own record lists doubts.", "r²SCAN+rVV10": -0.61, "RPBE": -0.83, "PBEsol": -0.47}, {"member": "Al(111)", "note": "A reacted structure lies 3.1 eV lower in r²SCAN+rVV10. Its own record lists doubts.", "r²SCAN+rVV10": 0.32, "RPBE": 0.39, "PBEsol": 0.54}, {"member": "Cu(100)", "note": "A reacted structure lies 0.4 eV lower in r²SCAN+rVV10. Its own record lists doubts.", "r²SCAN+rVV10": 0.48, "RPBE": -0.01, "PBEsol": 0.25}, {"member": "Cu(111)", "note": "Its own record lists doubts.", "r²SCAN+rVV10": 0.13, "RPBE": -0.01, "PBEsol": 0.43}, {"member": "Ir(111)", "note": "Its own record lists doubts.", "r²SCAN+rVV10": 2.19, "RPBE": 1.94, "PBEsol": 2.27}, {"member": "Mo(110)", "RPBE": 1.81}, {"member": "Pt(111)", "note": "A reacted structure lies 7.2 eV lower in r²SCAN+rVV10. Its own record lists doubts.", "r²SCAN+rVV10": 2.39}, {"member": "Ru(0001)", "note": "Its own record lists doubts.", "r²SCAN+rVV10": 2.7, "RPBE": 2.5, "PBEsol": 2.8}, {"member": "Ta(110)", "r²SCAN+rVV10": 1.57, "RPBE": 1.37, "PBEsol": 1.47}, {"member": "Ti(0001)", "note": "Its own record lists doubts.", "PBEsol": 0.32, "RPBE": 0.32}, {"member": "TiN(111), with a full layer of O in the places of the next N", "note": "Its own record lists doubts.", "r²SCAN+rVV10": 0.28, "RPBE": 0.0, "PBEsol": 0.53}, {"member": "W(110)", "r²SCAN+rVV10": 2.23, "RPBE": 2.08, "PBEsol": 2.12}, {"member": "a free monolayer of MoS₂, with one top S in 16 missing", "note": "Its flat form's atoms differ in height by 1.2 Å, so that form isn't a level layer. A reacted structure lies 4.6 eV lower in r²SCAN+rVV10. Its own record lists doubts.", "r²SCAN+rVV10": 0.09, "PBEsol": 0.28, "rev-vdW-DF2": 0.17, "HSE06+D3(BJ)": 0.0}, {"member": "bare GaN(10-10)", "note": "A reacted structure lies 5.2 eV lower in r²SCAN+rVV10. Its own record lists doubts.", "r²SCAN+rVV10": -0.37, "PBEsol": -0.9, "rev-vdW-DF2": -0.36, "HSE06+D3(BJ)": -0.47}, {"member": "bare MgO(100)", "note": "Its own record lists doubts.", "r²SCAN+rVV10": -0.95, "PBEsol": -1.16, "rev-vdW-DF2": -1.19, "HSE06+D3(BJ)": -0.6}, {"member": "bare RuAl(110)", "note": "Its own record lists doubts.", "PBEsol": 2.43, "r²SCAN+rVV10": 2.31, "RPBE": 1.86}, {"member": "bare Si(100), with buckled dimers (p(2×2))", "note": "Its flat form's atoms differ in height by 2.0 Å, so that form isn't a level layer. A reacted structure lies 0.4 eV lower in r²SCAN+rVV10. Its own record lists doubts.", "r²SCAN+rVV10": 1.27, "rev-vdW-DF2": 1.15, "HSE06+D3(BJ)": 0.98}, {"member": "bare TaC(100)", "r²SCAN+rVV10": 1.19, "RPBE": 0.68, "PBEsol": 0.73}, {"member": "bare TiC(100)", "note": "A reacted structure lies 0.3 eV lower in r²SCAN+rVV10. Its own record lists doubts.", "r²SCAN+rVV10": 0.35, "RPBE": 0.37, "PBEsol": 0.69}, {"member": "bare TiN(100)", "note": "Its own record lists doubts.", "r²SCAN+rVV10": 0.96, "RPBE": 0.89, "PBEsol": 1.08}, {"member": "bare TiN(111), ending in Ti", "note": "Its own record lists doubts.", "PBEsol": 0.97, "r²SCAN+rVV10": 1.11, "RPBE": 0.84}, {"member": "bare ZrN(100)", "note": "Its own record lists doubts.", "r²SCAN+rVV10": 0.95, "RPBE": 0.57, "PBEsol": 0.69}, {"member": "bare cubic TaN(100), distorted", "note": "A reacted structure lies 1.3 eV lower in PBEsol. In RPBE and r²SCAN+rVV10 its lone adatom is another, from a wider search. Its own record lists doubts.", "PBEsol": 1.08, "r²SCAN+rVV10": 1.33, "RPBE": 0.89}, {"member": "bare monoclinic HfO₂(-111)", "note": "Its flat form's atoms differ in height by 1.0 Å, so that form isn't a level layer. A reacted structure lies 0.4 eV lower in r²SCAN+rVV10. In PBEsol its lone adatom is another, from a wider search. Its own record lists doubts.", "r²SCAN+rVV10": -0.94, "PBEsol": -1.34, "rev-vdW-DF2": -1.02, "HSE06+D3(BJ)": -0.65}, {"member": "bare rutile TiO₂(110)", "note": "Its flat form's atoms differ in height by 1.4 Å, so that form isn't a level layer. A reacted structure lies 2.4 eV lower in r²SCAN+rVV10. Its own record lists doubts.", "r²SCAN+rVV10": -0.03, "rev-vdW-DF2": -0.13, "HSE06+D3(BJ)": -0.07}, {"member": "bare tetragonal W₂N(001), of the β-Mo₂N type", "note": "A reacted structure lies 1.3 eV lower in PBEsol. Its own record lists doubts.", "PBEsol": 1.17, "r²SCAN+rVV10": 1.55, "RPBE": 1.17}, {"member": "bare α-Al₂O₃(0001)", "note": "Its flat form's atoms differ in height by 1.7 Å, so that form isn't a level layer. Its own record lists doubts.", "r²SCAN+rVV10": -0.01, "PBEsol": -0.23, "rev-vdW-DF2": -0.04, "HSE06+D3(BJ)": 0.03}, {"member": "bare β-Mo₂N(001)", "note": "A reacted structure lies 1.5 eV lower in PBEsol. In r²SCAN+rVV10 and RPBE its lone adatom is another, from a wider search. Its own record lists doubts.", "PBEsol": 0.93, "r²SCAN+rVV10": 1.13, "RPBE": 0.77}, {"member": "bare θ-TaN(0001), ending in Ta", "note": "Its own record lists doubts.", "PBEsol": 1.33, "RPBE": 1.1}, {"member": "graphene", "note": "Its own record lists doubts.", "r²SCAN+rVV10": -0.93, "PBEsol": -0.95, "rev-vdW-DF2": -0.95}, {"member": "monolayer 1T-HfS₂", "note": "Its own record lists doubts.", "r²SCAN+rVV10": 0.02, "PBEsol": 0.3, "rev-vdW-DF2": -0.12, "HSE06+D3(BJ)": 0.23}, {"member": "monolayer MoSe₂", "note": "A reacted structure lies 3.2 eV lower in r²SCAN+rVV10. Its own record lists doubts.", "r²SCAN+rVV10": -0.81, "PBEsol": -1.02, "rev-vdW-DF2": -1.27, "HSE06+D3(BJ)": -0.36}, {"member": "monolayer MoS₂", "note": "A reacted structure lies 4.5 eV lower in r²SCAN+rVV10. In PBEsol and rev-vdW-DF2 its lone adatom is another, from a wider search. Its own record lists doubts.", "r²SCAN+rVV10": 0.16, "PBEsol": 0.1, "rev-vdW-DF2": -0.07, "HSE06+D3(BJ)": 0.06}, {"member": "monolayer MoTe₂", "note": "Its flat form's atoms differ in height by 1.2 Å, so that form isn't a level layer. Its own record lists doubts.", "r²SCAN+rVV10": -1.66, "PBEsol": -1.42, "rev-vdW-DF2": -1.51, "HSE06+D3(BJ)": -1.31}, {"member": "monolayer WSe₂", "note": "Its flat form's atoms differ in height by 1.2 Å, so that form isn't a level layer. A reacted structure lies 1.7 eV lower in r²SCAN+rVV10. Its own record lists doubts.", "r²SCAN+rVV10": -1.31, "PBEsol": -1.05, "rev-vdW-DF2": -1.08, "HSE06+D3(BJ)": -1.05}, {"member": "monolayer WS₂", "note": "A reacted structure lies 5.4 eV lower in r²SCAN+rVV10. Its own record lists doubts.", "r²SCAN+rVV10": -0.32, "rev-vdW-DF2": 0.01, "HSE06+D3(BJ)": -0.39}, {"member": "monolayer h-BN", "note": "Its own record lists doubts.", "r²SCAN+rVV10": -0.64, "PBEsol": -0.78, "rev-vdW-DF2": -0.75, "HSE06+D3(BJ)": -0.6}, {"member": "α-cristobalite SiO₂(101) with 4.9 F per nm²", "note": "Its flat form's atoms differ in height by 2.1 Å, so that form isn't a level layer. A reacted structure lies 2.0 eV lower in r²SCAN+rVV10. Its own record lists doubts.", "r²SCAN+rVV10": -2.11, "PBEsol": -2.64, "HSE06+D3(BJ)": -1.56}]}, {"quantity": "binding per atom, against lone adatoms, in eV"}, {"quantity": "energy per atom over the bulk metal, in eV"}]}